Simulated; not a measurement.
{"material": "P4/nmm HfSiS(001) on P6₃/mmc Mg₃BN₃(10-12)", "family": "metals on semiconductors and insulators", "design": {"substrate": "Mg3BN3", "film": "HfSiS", "fit": 1}, "method": "One abrupt interface between two stoichiometric slabs in vacuum, at 0 K, with the film strained to the substrate. Indices are on the axes of each space group's standard setting. Each crystal was relaxed beforehand in r²SCAN+rVV10 in VASP. The learned potential PET-MAD ranked its faces and endings, and with D3 chose the arrangement, and but for magnetic metals and some other magnets set the film's thinning and inner displacements and each slab's far face, which DFT holds as they are. r²SCAN+rVV10 in our DFT code (PAW, 480 eV, dipole correction) relaxed up to 6 Å on each side of the interface, and the same atoms of each slab alone, for up to three pairs of endings. The values are those of the pair with the highest work of separation less the cost of its two cuts, which is the potential's less what the bare slabs gain in DFT. Band edges are those of the unstrained bulk crystals in HSE06, plus any spin–orbit shift from r²SCAN in VASP, lined up by the atoms' potentials in each slab's middle, and followed to the interface along any field there.", "check_against_measurements": {"summary": "The barriers were compared with published measurements on 249 pairs, whatever face was measured and with a pair's two barriers related by its measured gap, and were 0.45 eV off for electrons and 0.53 for holes (root mean square), with the largest misses on wide gaps. Their differences between two substrates under one metal beat predicting none, though for electrons only narrowly without the gaps of over 5 eV, but those between two metals on one substrate didn't: they were 0.44 eV off against 0.38, though 70% of those measured at 0.2 eV or more had the right sign. The works were compared with those of 62 pairs, mostly from liquid drops on ceramics or glass and then raised by 28% (the median by which the solid metals' calculated surface energies exceed their liquids' measured surface tensions), and were 0.76 J/m² too high on average, most of all on nitrides, SiC and diamond, and their differences were worse than predicting none (1.04 against 0.54 J/m²). The dipole is unchecked. Where two metals' barriers were calculated to differ by 0.65 eV or more, the measured difference was typically a third of that, so a ranking of metals is the calculation's, and may not hold in real contacts. The 25 electron barriers that were calculated at 0.6 eV or less, with 1.5 eV or more for holes, were 0.5 eV too low on average. About a fifth of the library was added after this comparison: most of its magnets, ordered alloys and semimetals, every crystal of over 24 atoms, and those with Pr, Nd or a noble gas. Eleven electron barriers with those metals, seven of them Cr's, were then 0.77 eV off, or 0.43 without Cr on BN, which was 2.2 eV too low. Three more were stopped unfinished.", "properties": {"electron barrier": {"bar": "missed, with an error in a change of substrate of 0.63 eV, against a bar of 0.40 and 1.31 for predicting no change", "least_change_taken_as_resolved": "0.65 eV"}, "hole barrier": {"bar": "missed, with an error in a change of substrate of 0.80 eV, against a bar of 0.40 and 1.71 for predicting no change", "least_change_taken_as_resolved": "0.8 eV"}}, "failed": {"a barrier's change between two metals on one substrate": "an error of 0.44 eV, against a bar of 0.40 and 0.38 for predicting no change", "work of separation": "an error in a change of 1.04 J/m², against a bar of 0.45 and 0.54 for predicting no change"}}, "known_limit": "Against measurements of liquid metals on crystals with a gap, this method's works of separation did worse than predicting no change. They are those of ideal, clean faces, and can be many times the measured ones, above all on diamond, SiC and nitrides.", "warnings": ["Nothing tests how far the two crystals would react in time, or whether this interface could be grown. Other faces, endings or oxygen contents can give very different values."], "caution": "Some of these results are doubtful; see the notes after them.", "substrate": {"formula": "Mg3BN3", "space_group": "P6_3/mmc", "lattice_lengths_A": [3.521, 3.521, 15.99], "face": "(10-12)", "cells_in_the_ending": 1, "outer_planes_before_relaxing": "N, Mg₂ at 0.8 Å, MgN₂ at 2.0 Å, MgB₂ at 2.5 Å (the cut goes through a plane of MgN₃, and leaves it partly filled, with N)", "on_the_relaxed_bare_face": "each element's outermost atom lies at a depth of 0.0 Å for N, 0.5 Å for Mg and 2.2 Å for B", "hse06_gap_eV": 2.58, "r2scan_rvv10_gap_without_spin_orbit_coupling_eV": 1.81, "spin_orbit_coupling_included": false, "bare_ionisation_energy_eV": 6.09, "bare_electron_affinity_eV": 3.51}, "film": {"formula": "HfSiS", "space_group": "P4/nmm", "lattice_lengths_A": [3.515, 3.515, 7.999], "face": "(001)", "cells_in_the_ending": 1, "outer_planes_before_relaxing": "S, Hf at 0.9 Å", "on_the_relaxed_bare_face": "each element's outermost atom lies at a depth of 0.0 Å for S, 1.0 Å for Hf and 3.1 Å for Si", "note": "The lattice lengths are the unstrained crystal's, and the bare levels the strained film's.", "bare_work_function_eV": 4.72}, "fit": "5 cells of HfSiS(001) on 1 of Mg₃BN₃(10-12), with [100] along [1-210], in 60.3 Å² and 158 atoms; the film is strained by +0.2% and −2.6% in the plane and +1.3% along its normal", "values": {"electron_barrier_eV": 0.5, "hole_barrier_eV": 2.08, "work_of_separation_J_per_m2": 1.15, "shortest_distance_across_A": 1.96, "interface_dipole_eV": 0.71}, "standard_errors": {}, "definitions": {"electron_barrier_eV": "The substrate's conduction edge less the Fermi level.", "hole_barrier_eV": "The Fermi level less the substrate's valence edge.", "work_of_separation_J_per_m2": "The energy to part the interface into two relaxed slabs, with the film still strained.", "shortest_distance_across_A": "The shortest distance between an atom of the substrate and one of the film.", "interface_dipole_eV": "How far joining raises the film's levels against the substrate's, from where a common vacuum level puts them."}, "search": ["the learned potential PET-MAD, with D3's dispersion, relaxed 32 placings of 2 pairs of endings, and has a work of separation of 1.18 J/m² for this one", "Mg₃BN₃ ends, before relaxing and in one cell of its face, in N, Mg₂ at 0.8 Å, MgN₂ at 2.0 Å, MgB₂ at 2.5 Å (the cut goes through a plane of MgN₃, and leaves it partly filled, with N)", "HfSiS ends, before relaxing and in one cell of its face, in S, Hf at 0.9 Å"], "other_endings": ["in the same DFT with Mg₃BN₃ ending in Mg₂, MgN₃ at 1.0 Å, MgB₂ at 1.5 Å, N₃ at 1.9 Å (the cut goes through a plane of Mg₄, and leaves it partly filled, with Mg₂), which ranks 0.49 J/m² behind: electron barrier 1.52 eV, hole barrier 1.05 eV, dipole +1.29 eV and work of separation 0.76 J/m², with a bare ionisation energy of 4.49 eV for Mg₃BN₃ and Hf–N nearest across (its joined cell's furthest atom, of Mg, moved 0.78 Å; less sure, for a field in a slab and states deep in a bare slab's gap)"], "bonding": "shortest distance across 1.96 Å (Hf–N, the film's atom first); contacts within 1.17 times their covalent radii and 0.7 Å of both atoms' shortest: Hf–N 1.7 per nm² at 1.96 Å, S–Mg 5.0 per nm² at 2.50–2.74 Å", "structure": {"cell_A": [[3.521, 0.0, 0.0], [0.0, 17.114, 0.0], [0.0, 0.0, 50.4]], "symbols": "N Mg Mg N N Mg B B Mg N N N Mg Mg Mg Mg N N N Mg B B Mg N N N Mg Mg Mg Mg N N N Mg B B Mg N N N Mg Mg Mg Mg N N N Mg B B Mg N N N Mg Mg Mg Mg N N N Mg B B Mg N N N Mg Mg Mg Mg N N N Mg B B Mg N N N Mg Mg Mg Mg N N N Mg B B Mg N N Mg Mg N S Hf Si Si Hf S S Hf Si Si Hf S S Hf Si Si Hf S S Hf Si Si Hf S S Hf Si Si Hf S S Hf Si Si Hf S S Hf Si Si Hf S S Hf Si Si Hf S S Hf Si Si Hf S S Hf Si Si Hf S", "substrate_atoms": 98, "positions_from_the_learned_potential_A": [[1.75, 13.83, 6.73], [1.75, 12.01, 7.36], [3.51, 14.46, 7.25], [3.51, 11.49, 8.38], [1.76, 3.38, 8.6], [0.0, 16.95, 8.95], [0.0, 10.27, 8.91], [1.76, 2.1, 8.91], [3.52, 3.97, 9.26], [3.52, 15.02, 9.31], [0.0, 9.11, 9.55], [1.76, 0.81, 9.32], [3.52, 13.05, 9.86], [0.0, 7.22, 10.4], [1.76, 15.18, 10.34], [1.76, 9.23, 10.6], [1.76, 12.97, 11.14], [0.0, 4.38, 11.29], [1.76, 7.22, 11.25], [1.76, 0.89, 11.47], [1.76, 11.74, 11.69], [0.0, 3.12, 11.76], [1.76, 5.32, 11.98], [1.76, 16.11, 12.18], [1.76, 10.52, 12.23], [0.0, 1.86, 12.2], [1.76, 14.23, 12.94], [1.76, 7.94, 13.16], [3.52, 16.5, 13.16], [3.52, 10.21, 13.39], [3.52, 14.02, 14.11], [1.76, 5.46, 14.11], [3.52, 8.31, 14.11], [0.0, 2.01, 14.33], [3.52, 12.77, 14.58], [1.76, 4.21, 14.58], [3.52, 6.41, 14.83], [0.0, 0.11, 15.06], [3.52, 11.52, 15.06], [1.76, 2.96, 15.06], [0.0, 15.33, 15.78], [3.52, 9.03, 16.01], [1.76, 0.48, 16.01], [1.76, 11.29, 16.23], [1.76, 15.1, 16.96], [3.52, 6.55, 16.96], [1.76, 9.39, 16.96], [1.76, 3.1, 17.18], [1.76, 13.85, 17.43], [3.52, 5.3, 17.43], [1.76, 7.49, 17.68], [1.76, 1.2, 17.91], [1.76, 12.6, 17.91], [3.52, 4.05, 17.91], [1.76, 16.41, 18.63], [1.76, 10.12, 18.86], [3.52, 1.56, 18.86], [3.52, 12.38, 19.08], [3.52, 16.19, 19.81], [1.76, 7.63, 19.81], [3.52, 10.48, 19.81], [0.0, 4.19, 20.03], [3.52, 14.94, 20.28], [1.76, 6.38, 20.28], [3.52, 8.58, 20.53], [0.0, 2.29, 20.76], [3.52, 13.69, 20.76], [1.76, 5.13, 20.76], [0.0, 0.39, 21.48], [3.52, 11.17, 21.72], [1.76, 2.72, 21.64], [1.76, 13.43, 21.89], [1.76, 0.11, 22.6], [0.0, 8.71, 22.71], [1.76, 11.55, 22.67], [1.76, 5.32, 22.92], [1.76, 15.97, 23.08], [0.0, 7.46, 23.2], [1.76, 9.68, 23.45], [1.76, 3.41, 23.58], [1.76, 14.73, 23.56], [0.0, 6.21, 23.7], [1.76, 1.42, 24.19], [1.76, 12.39, 24.53], [0.0, 3.43, 24.44], [3.52, 14.63, 24.71], [0.0, 1.51, 25.25], [1.76, 9.94, 25.63], [3.52, 12.73, 25.5], [3.52, 6.66, 25.77], [3.52, 0.3, 25.75], [1.76, 8.64, 26.03], [3.52, 10.85, 26.19], [3.52, 16.14, 26.17], [1.76, 7.36, 26.31], [3.52, 13.54, 27.32], [1.76, 15.95, 27.32], [1.76, 14.14, 28.08], [1.75, 0.42, 43.67], [3.52, 15.82, 42.67], [3.51, 0.42, 40.54], [1.75, 15.82, 40.55], [1.76, 0.42, 38.41], [3.52, 15.82, 37.5], [1.76, 0.42, 35.53], [3.52, 15.82, 34.62], [3.51, 0.44, 32.51], [1.75, 15.82, 32.45], [1.76, 0.55, 30.42], [3.52, 16.12, 29.41], [1.75, 14.11, 43.67], [3.52, 12.4, 42.67], [3.51, 14.11, 40.54], [1.75, 12.4, 40.55], [1.76, 14.11, 38.41], [3.52, 12.4, 37.5], [1.76, 14.11, 35.53], [3.52, 12.4, 34.62], [3.51, 14.1, 32.41], [1.75, 12.39, 32.45], [1.76, 14.08, 30.05], [3.52, 12.09, 29.36], [1.75, 10.69, 43.67], [3.52, 8.98, 42.67], [3.51, 10.69, 40.54], [1.75, 8.98, 40.55], [1.76, 10.69, 38.41], [3.52, 8.98, 37.5], [1.76, 10.69, 35.53], [3.52, 8.98, 34.62], [3.51, 10.67, 32.49], [1.75, 8.94, 32.51], [1.76, 10.56, 30.4], [3.52, 8.91, 29.31], [1.75, 7.26, 43.67], [3.52, 5.55, 42.67], [3.51, 7.27, 40.54], [1.75, 5.55, 40.55], [1.76, 7.27, 38.41], [3.52, 5.55, 37.5], [1.76, 7.26, 35.53], [3.52, 5.55, 34.62], [3.51, 7.25, 32.47], [1.75, 5.56, 32.49], [1.76, 7.24, 30.33], [3.52, 5.55, 29.3], [1.75, 3.84, 43.67], [3.52, 2.13, 42.67], [3.51, 3.84, 40.54], [1.75, 2.13, 40.55], [1.76, 3.84, 38.41], [3.52, 2.13, 37.5], [1.76, 3.84, 35.53], [3.52, 2.13, 34.62], [3.51, 3.86, 32.48], [1.75, 2.17, 32.52], [1.76, 3.88, 30.36], [3.52, 2.21, 29.35]], "relaxed_positions_A": [[1.75, 13.83, 6.73], [1.75, 12.01, 7.36], [3.51, 14.46, 7.25], [3.51, 11.49, 8.38], [1.76, 3.38, 8.6], [0.0, 16.95, 8.95], [0.0, 10.27, 8.91], [1.76, 2.1, 8.91], [3.52, 3.97, 9.26], [3.52, 15.02, 9.31], [0.0, 9.11, 9.55], [1.76, 0.81, 9.32], [3.52, 13.05, 9.86], [0.0, 7.22, 10.4], [1.76, 15.18, 10.34], [1.76, 9.23, 10.6], [1.76, 12.97, 11.14], [0.0, 4.38, 11.29], [1.76, 7.22, 11.25], [1.76, 0.89, 11.47], [1.76, 11.74, 11.69], [0.0, 3.12, 11.76], [1.76, 5.32, 11.98], [1.76, 16.11, 12.18], [1.76, 10.52, 12.23], [0.0, 1.86, 12.2], [1.76, 14.23, 12.94], [1.76, 7.94, 13.16], [3.52, 16.5, 13.16], [3.52, 10.21, 13.39], [3.52, 14.02, 14.11], [1.76, 5.46, 14.11], [3.52, 8.31, 14.11], [0.0, 2.01, 14.33], [3.52, 12.77, 14.58], [1.76, 4.21, 14.58], [3.52, 6.41, 14.83], [0.0, 0.11, 15.06], [3.52, 11.52, 15.06], [1.76, 2.96, 15.06], [0.0, 15.33, 15.78], [3.52, 9.03, 16.01], [1.76, 0.48, 16.01], [1.76, 11.29, 16.23], [1.76, 15.1, 16.96], [3.52, 6.55, 16.96], [1.76, 9.39, 16.96], [1.76, 3.1, 17.18], [1.76, 13.85, 17.43], [3.52, 5.3, 17.43], [1.76, 7.49, 17.68], [1.76, 1.2, 17.91], [1.76, 12.6, 17.91], [3.52, 4.05, 17.91], [1.76, 16.41, 18.63], [1.76, 10.12, 18.86], [3.52, 1.56, 18.86], [3.52, 12.38, 19.08], [3.52, 16.19, 19.81], [1.76, 7.63, 19.81], [3.52, 10.48, 19.81], [0.0, 4.19, 20.03], [3.52, 14.94, 20.28], [1.76, 6.38, 20.28], [3.52, 8.58, 20.53], [0.0, 2.29, 20.76], [3.52, 13.69, 20.76], [1.76, 5.13, 20.76], [0.0, 0.39, 21.48], [3.52, 11.16, 21.74], [1.76, 2.71, 21.67], [1.76, 13.43, 21.92], [1.76, 0.14, 22.58], [-0.0, 8.72, 22.71], [1.76, 11.54, 22.68], [1.76, 5.32, 22.95], [1.76, 16.0, 23.06], [-0.0, 7.47, 23.19], [1.76, 9.67, 23.48], [1.76, 3.41, 23.6], [1.76, 14.76, 23.53], [-0.0, 6.22, 23.68], [1.76, 1.42, 24.2], [1.76, 12.27, 24.6], [-0.0, 3.42, 24.5], [3.52, 14.59, 24.69], [-0.0, 1.47, 25.22], [1.76, 10.01, 25.66], [3.52, 12.71, 25.51], [3.52, 6.64, 25.8], [3.52, 0.25, 25.72], [1.76, 8.7, 26.01], [3.52, 10.87, 26.37], [3.52, 16.1, 26.16], [1.76, 7.4, 26.23], [3.52, 13.58, 27.32], [1.76, 15.99, 27.33], [1.76, 14.16, 28.06], [1.75, 0.43, 43.69], [3.52, 15.83, 42.69], [3.51, 0.43, 40.56], [1.75, 15.83, 40.57], [1.76, 0.43, 38.43], [3.52, 15.83, 37.52], [1.76, 0.43, 35.55], [3.52, 15.83, 34.64], [3.52, 0.44, 32.51], [1.76, 15.82, 32.47], [1.76, 0.57, 30.42], [3.52, 16.13, 29.42], [1.75, 14.12, 43.69], [3.52, 12.41, 42.69], [3.51, 14.12, 40.56], [1.75, 12.41, 40.57], [1.76, 14.12, 38.43], [3.52, 12.41, 37.52], [1.76, 14.12, 35.55], [3.52, 12.41, 34.64], [3.52, 14.11, 32.39], [1.76, 12.41, 32.45], [1.76, 14.1, 30.02], [3.52, 12.08, 29.32], [1.75, 10.7, 43.69], [3.52, 8.99, 42.69], [3.51, 10.7, 40.56], [1.75, 8.99, 40.57], [1.76, 10.7, 38.43], [3.52, 8.99, 37.52], [1.76, 10.7, 35.55], [3.52, 8.99, 34.64], [3.52, 10.68, 32.49], [1.76, 8.95, 32.51], [1.76, 10.57, 30.37], [3.52, 8.92, 29.25], [1.75, 7.27, 43.69], [3.52, 5.56, 42.69], [3.51, 7.28, 40.56], [1.75, 5.56, 40.57], [1.76, 7.27, 38.43], [3.52, 5.56, 37.52], [1.76, 7.27, 35.55], [3.52, 5.56, 34.64], [3.52, 7.26, 32.46], [1.76, 5.57, 32.5], [1.76, 7.23, 30.33], [3.52, 5.56, 29.23], [1.75, 3.85, 43.69], [3.52, 2.14, 42.69], [3.51, 3.85, 40.56], [1.75, 2.14, 40.57], [1.76, 3.85, 38.43], [3.52, 2.14, 37.52], [1.76, 3.85, 35.55], [3.52, 2.14, 34.64], [3.52, 3.87, 32.48], [1.76, 2.18, 32.53], [1.76, 3.89, 30.35], [3.52, 2.22, 29.31]], "largest_force_eV_per_A": 0.015}, "notes_on_the_results": {"warnings": ["The slab of Mg₃BN₃ carries a field, by which its levels are put 0.31 eV higher at the interface than in its middle. The values are less sure for that.", "Alone, the slab of Mg₃BN₃ has states deep in its gap, as a face that isn't fully reconstructed does. Its bare levels, the dipole and the work may therefore be far from a real surface's, and so may the line-up where the crystals hardly bond.", "HfSiS has few states at its Fermi level, which its faces, strain or doping can therefore move, and it's calculated without spin–orbit coupling."]}, "run_times": ["structure search with the learned potential PET-MAD and D3 (158 atoms): 515 s on 16 vCPUs (AMD EPYC).", "r²SCAN+rVV10 potentials and edges of a bulk crystal in our DFT code (14 atoms): 5 s on 16 vCPUs (AMD EPYC).", "HSE06 band edges of a bulk crystal in our DFT code (14 atoms): 7 s on 16 vCPUs (AMD EPYC).", "r²SCAN+rVV10 relaxation of a slab in our DFT code, 5 runs (60 to 158 atoms): 91 to 679 s each on 16 vCPUs (AMD EPYC).", "r²SCAN+rVV10 single point of a slab in our DFT code, 2 runs (158 atoms): 507 to 661 s each on 60 vCPUs (AMD EPYC, Intel Xeon).", "r²SCAN+rVV10 single point of a slab in our DFT code, 3 runs (60 to 98 atoms): 202 to 273 s each on 16 vCPUs (AMD EPYC, Intel Xeon)."]}